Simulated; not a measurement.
{"formula": "PbAc3Ga5O14", "space_group": "P321", "property": "effective masses", "method": {"name": "r²SCAN without spin–orbit coupling or phonons, as the bare bands' conductivity masses, averaged over each edge's carriers at 300 K", "program": "The DFT code and BoltzTraP2 26.3.1"}, "notes": ["A carrier's mass is the harmonic mean over directions.", "The distance to the next band is the least at one k-point, among the states within 0.1 eV of the edge.", "Spin–orbit coupling on its heavy atoms can change the masses markedly.", "Coordinates of k are in the reciprocal axes of the conventional cell.", "The remaining notes are on the crystal's structure and ground state.", "The gap in r²SCAN is typically 20 to 30% too narrow, by our tests."], "caution": "Some of these results are doubtful; see the notes after them.", "values": {"electron_mass_mₑ": 0.49, "electron_density_of_states_mass_mₑ": 0.47, "effective_density_of_conduction_states_at_300_K_per_cm3": 8e+18, "conduction_bottom_at": "Γ", "distance_to_the_next_conduction_band_eV": 2.33, "hole_mass_mₑ": 3.9, "hole_masses_by_direction_mₑ": {"in the ab plane": 3.0, "along c": 10}, "hole_density_of_states_mass_mₑ": 5.9, "effective_density_of_valence_states_at_300_K_per_cm3": 3.6e+20, "valence_top_at": "near k = (0, 0, 0.33)", "distance_to_the_next_valence_band_eV": 0.0}, "structure": {"cell": {"a": 8.468, "c": 5.27}, "sites": [["Pb", "1a", 0, 0, 0], ["Ga", "2d", "1/3", "2/3", 0.4742], ["Ga", "3f", 0.7513, 0, 0.5], ["Ac", "3e", 0.4309, 0, 0], ["O", "2d", "1/3", "2/3", 0.8173], ["O", "6g", 0.0922, 0.2341, 0.7528], ["O", "6g", 0.1531, 0.6938, 0.3146]], "relaxed_in": "r²SCAN", "starting_structure": "a guess, made by putting other elements into another crystal's structure, and relaxing or resizing it with learned potentials"}, "ground_state": {"method": "r²SCAN", "program": "dft", "energy_above_hull_meV_per_atom": 0, "magnetic_order": "none"}, "notes_on_the_results": {"on_the_method": {"known_error": "We have no test on bands as narrow as its holes', whose masses depend strongly on the functional, and whose real carriers often hop as small polarons, while in our tests the electrons' masses of 12 semiconductors were 8% off HSE06's."}}, "run_times": {"this_property": ["r²SCAN single point with band energies, 5 runs (23 atoms, 36 k-points): from 13 s (bands at 38 k-points) to 2.6 min (bands at 320 k-points) on 16 vCPUs, summing to 7.5 min.", "r²SCAN single point with band energies (23 atoms, 36 k-points, bands at 1 k-point): 42 s on 4 vCPUs (Intel Xeon).", "BoltzTraP2, band interpolation and Boltzmann transport (23 atoms, 8 bands, 201 irreducible k-points): 5 s on 4 vCPUs (Intel Xeon).", "Together these used 2.1 vCPU-hours."]}}